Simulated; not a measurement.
{"formula": "La3Gd5O12", "space_group": "I2_12_12_1", "property": "Bader charges", "method": {"name": "r²SCAN, with Bader's analysis of the density", "program": "our DFT code", "known_error": "In our tests on over 100 crystals, our DFT code's and VASP's mean charges of an element differed by 0.01 e in the median, and by about 0.3 e at most, in perchlorates, where our DFT code's match a calculation with all the electrons."}, "notes": ["A Bader charge is not an oxidation state: in a salt it's usually smaller, and in an alloy it also counts how the atoms share the space.", "Our own script averages the atoms' charges, and gives any maximum of the density on a bond between two like atoms of a non-metal or metalloid to those atoms.", "The remaining notes are on the crystal's structure and ground state.", "The gap in r²SCAN is typically 20 to 30% too narrow, by our tests.", "r²SCAN can choose the wrong magnetic order, or give one to a crystal that really has none."], "caution": "The crystal's structure or ground state is in some doubt; see the notes after the results.", "structure": {"cell": {"a": 11.013, "b": 11.004, "c": 11.021}, "sites": [["La", "4a", 0.0259, 0, 0.25], ["La", "8d", 0.2456, 0.248, 0.747], ["Gd", "4a", 0.5291, 0, 0.25], ["Gd", "4b", 0.25, 0.0315, 0], ["Gd", "4b", 0.25, 0.5278, 0], ["Gd", "4c", 0, 0.25, 0.4737], ["Gd", "4c", 0, 0.25, 0.9696], ["O", "8d", 0.1031, 0.355, 0.6204], ["O", "8d", 0.1104, 0.1524, 0.1169], ["O", "8d", 0.1187, 0.1044, 0.8536], ["O", "8d", 0.1246, 0.3897, 0.3583], ["O", "8d", 0.1464, 0.1199, 0.3989], ["O", "8d", 0.1462, 0.3803, 0.8935]], "relaxed_in": "r²SCAN", "starting_structure": "a guess, made by putting other elements into another crystal's structure, and relaxing or resizing it with learned potentials"}, "values": {"mean_charges_e": {"La": 2.1, "Gd": 2.12, "O": -1.41}, "mean_basin_volumes_Å3": {"La": 19.5, "Gd": 15.6, "O": 16.4}}, "ground_state": {"method": "r²SCAN", "program": "our DFT code", "energy_above_hull_meV_per_atom": 14, "magnetic_order": "ferrimagnetic", "kind_of_order_is_decided_in_this_method": false}, "notes_on_the_results": {"notes": ["The remaining notes are on the crystal's structure and ground state.", "The magnetic order is undecided, since the lowest states are too close to rank with confidence.", "The gap depends on the order: in r²SCAN and on the same k-points, another state, with opposed spins and no net moment, has a gap that is 0.05 eV wider."]}, "run_times": {"this_property": ["Our DFT code, r²SCAN single point with Bader charges (40 atoms, 72 k-points, spin-polarised): 2.5 min on 16 vCPUs (AMD EPYC)."]}}